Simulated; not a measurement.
{"formula": "Y4MnOSe6", "space_group": "P6_3mc", "property": "effective masses", "method": {"name": "r²SCAN without spin–orbit coupling or phonons, as the bare bands' conductivity masses, averaged over each edge's carriers at 300 K", "program": "The DFT code and BoltzTraP2 26.3.1"}, "notes": ["A carrier's mass is the harmonic mean over directions.", "The distance to the next band is the least at one k-point, among the states within 0.1 eV of the edge.", "The masses are averaged over magnetic domains.", "The moments are held in their order, which a real crystal may have lost at 300 K. Another order, even of nearly the same energy, can halve or double a heavy mass.", "The remaining notes are on the crystal's structure and ground state.", "r²SCAN can choose the wrong magnetic order, or give one to a crystal that really has none."], "caution": "Some of these results are doubtful; see the notes after them.", "values": {"electron_mass_mₑ": 3.6, "electron_masses_by_direction_mₑ": {"in the ab plane": 6.8, "along c": 1.9}, "electron_density_of_states_mass_mₑ": 4.6, "effective_density_of_conduction_states_at_300_K_per_cm3": 2.5e+20, "distance_to_the_next_conduction_band_of_its_spin_eV": 0.0, "hole_mass_mₑ": 2.2, "hole_masses_by_direction_mₑ": {"in the ab plane": 2.2, "along c": 2.2}, "hole_density_of_states_mass_mₑ": 5.3, "effective_density_of_valence_states_at_300_K_per_cm3": 3.1e+20, "distance_to_the_next_valence_band_of_its_spin_eV": 0.0}, "structure": {"cell": {"a": 9.405, "c": 6.833}, "sites": [["Y", "2b", "1/3", "2/3", 0], ["Y", "6c", 0.2026, 0.7974, 0.4498], ["Mn", "2a", 0, 0, 0.2888], ["O", "2b", "1/3", "2/3", 0.3309], ["Se", "6c", 0.1291, 0.8709, 0.0579], ["Se", "6c", 0.4664, 0.5336, 0.7351]], "relaxed_in": "r²SCAN", "starting_structure": "a guess, made by putting other elements into another crystal's structure, and relaxing or resizing it with learned potentials"}, "ground_state": {"method": "r²SCAN", "program": "dft", "energy_above_hull_meV_per_atom": 62, "magnetic_order": "antiferromagnetic"}, "notes_on_the_results": {"notes": ["Two bands of one spin meet at the conduction bottom, to within 5 meV.", "The magnetic cell is twice as large as the crystal's primitive cell. That folds the bands, so the next band can be the same one, brought from another wavevector.", "The remaining notes are on the crystal's structure and ground state.", "Without a U, the gap in r²SCAN of a compound with moments on an open d shell can be several times too narrow."], "on_the_method": {"known_error": "We have no test on magnets or on bands as narrow as its electrons', whose masses depend strongly on the functional, and whose real carriers often hop as small polarons."}}, "run_times": {"this_property": ["r²SCAN single point with band energies, 10 runs (48 atoms, 40 k-points, spin-polarised): from 65 s (bands at 2 k-points) to 12 min (bands at 160 k-points) on 16 vCPUs (AMD EPYC), summing to 78 min.", "BoltzTraP2, band interpolation and Boltzmann transport (48 atoms, 30 bands, 567 irreducible k-points): 15 s on 4 vCPUs (AMD EPYC).", "Together these used 21 vCPU-hours."]}}